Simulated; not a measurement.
{"property": "how strain changes a point defect's energies", "host": "4H-SiC", "formula": "SiC", "defect": "Si on a site of C paired with an interstitial C", "symbol": "Si_C–C_i", "method": "Plane-wave PAW DFT, in a supercell of 160 sites with one k-point away from Γ, Gaussian smearing of 0.01 eV and no symmetry, at 0 K and without vibrations, dispersion or spin–orbit coupling. Each charge starts from its own lowest site, structure and spin, which a search of many sites, rebonded shapes and random moves had found in r²SCAN and HSE06, without strain and with an older build. HSE06 relaxed the atoms to 0.005 eV/Å without strain, and to 0.01 at each strain of the series. DD-r²SCAN and r²SCAN each moved the atoms again, without strain. Each method has its own lattice and elastic constants, and its cutoff's middle is 390 eV in HSE06, 450 eV in DD-r²SCAN and 450 eV in r²SCAN. DD-r²SCAN is a dielectric-dependent global hybrid on r²SCAN, whose 15.1% of exact exchange is the inverse of r²SCAN's optical permittivity. G₀W₀ gives only the slope of the host's gap, on r²SCAN's orbitals and lattice and among 6×6×2 k-points. Each relaxed cell was searched for lower electronic states. A strained one starts from the unstrained structure and magnetic order, so another form may come lower under strain. Dipoles come from the stress less the perfect supercell's, averaged over the defect's own symmetry.", "known_error": "Against measurements, and as a share of their mean size, HSE06 missed the volumes of 12 dopants in Si, Ge, GaAs and diamond by 20% on average, the pressure shifts of 16 levels in Si, Ge, GaAs and InP by 19%, and the traceless dipoles of 6 defects in Si and diamond by 26%, with every clear sign right. Most of those levels' shifts are largely the band's own. No other host was checked, and so no oxide or nitride.", "definitions": "Strain and stress are positive in tension. The conventional cell's a lies along x and its b in the plane of x and y, and tensors are listed as xx, yy, zz, yz, xz and xy. The elastic dipole is minus the formation energy's slope in the strain, with the atoms' chemical potentials fixed. The relaxation volume is that energy's slope in the pressure, where 1 Å³ is 6.24 meV/GPa. It's the crystal's change of volume at a fixed number of sites. An atom's listed neighbours are only its nearest, and may leave out bonds that are over about a tenth longer. Under biaxial strain the crystal is a film on the named plane with a free face, and under uniaxial stress a bar along the named direction with free sides, both by linear elasticity. Slopes are for the printed orientation under each equivalent plane or direction. The series takes at each sign the one that lowers the energy most, as if the defect could turn. The values hold only for the printed form and its copies under the host's symmetry. Any form on an unlike site or along an unlike bond (basal instead of along c, or the reverse) wasn't strained, though it can lie close in energy and have slopes of the other sign.", "notes": ["By the search it can also take the charge +2 and +4, at which it wasn't strained."], "host_crystal": {"space_group": "P6_3mc", "a_b_c_Å": {"HSE06": [3.073, 3.073, 10.056], "DD-r²SCAN": [3.069, 3.069, 10.048], "r²SCAN": [3.078, 3.078, 10.077]}, "volume_per_atom_Å3": {"HSE06": 10.28, "DD-r²SCAN": 10.25, "r²SCAN": 10.33}, "bulk_modulus_GPa": {"HSE06": 233, "DD-r²SCAN": 235, "r²SCAN": 227}, "elastic_constants_in_HSE06_GPa": {"C11": 528, "C12": 115, "C13": 58, "C33": 577, "C44": 171, "C66": 207}, "band_gap_eV": {"HSE06": 3.15, "DD-r²SCAN": 3.51, "r²SCAN": 2.61}, "gap_under_pressure_meV_per_GPa": {"HSE06": 2.4, "DD-r²SCAN": 3.0, "r²SCAN": 2.2, "G₀W₀": 4.4}}, "states": [{"charge": 0, "net_spin_μB": 0, "structure_in_HSE06": {"point_group_within_0.1_Å": "1", "in_words": "One C has 1 C at 1.48 Å and 3 Si at 1.81 to 1.83 Å, and lies 0.53 Å from a site of C, which in the perfect crystal has 4 neighbours at a mean 1.88 Å. One C lies between the sites, with 1 C at 1.48 Å and 3 Si at 1.77 to 1.85 Å. One Si has 1 C at 1.85 Å and 4 Si at 2.15 to 2.31 Å, and lies 0.24 Å from a site of C, which in the perfect crystal has 4 neighbours at a mean 1.88 Å. The host's other largest moves are Si by 0.55 Å, Si by 0.32 Å, Si by 0.32 Å and Si by 0.32 Å.", "nearest_atoms_Å": ["Si 0.88 0.59 -1.27", "C -1.07 -0.54 0.94", "C 0.19 -0.05 0.33", "Si 1.20 0.74 1.55", "Si -1.09 -0.56 -0.87", "Si -2.29 0.60 1.66", "Si -0.71 -2.18 1.66", "Si 0.95 2.69 -0.79", "Si 2.74 -0.38 -0.77", "Si 0.85 0.56 -3.52"]}, "elastic_dipole_eV": {"HSE06": [49.4, 36.9, 15.1, 2.1, 4.7, 10.1], "DD-r²SCAN": [50.9, 37.8, 15.1, 2.4, 4.8, 10.7], "r²SCAN": [49.8, 36.9, 14.7, 2.3, 4.7, 10.3]}, "relaxation_volume_Å3": {"HSE06": 23.2, "DD-r²SCAN": 23.5, "r²SCAN": 23.8}, "slopes_of_the_formation_energy": {"meV_per_%_of_biaxial_strain": {"(0 0 1)": {"HSE06": -833, "DD-r²SCAN": -860, "r²SCAN": -841}}, "meV_per_%_of_strain_under_uniaxial_stress": {"[1 0 0]": {"HSE06": -405, "DD-r²SCAN": -422, "r²SCAN": -413}, "[1 1 0]": {"HSE06": -398, "DD-r²SCAN": -416, "r²SCAN": -405}, "[0 1 0]": {"HSE06": -186, "DD-r²SCAN": -192, "r²SCAN": -191}}}}], "agreement_of_the_methods": "Each of the defect's volumes and slopes has 3 methods. Of the 5 that aren't close to zero, they agree on every sign, and their range is a median 3% of the largest size.", "series_in_HSE06": {"hydrostatic_pressure": {"volume_change_%": [-1.5, 0.0, 1.5], "pressure_GPa": [3.6, 0.0, -3.38], "band_gap_eV": [3.154, 3.146, 3.137], "charge_0": {"change_in_formation_energy_meV": [512, 0, -499], "mean_distance_from_C_to_its_1_nearest_C_Å": [1.481, 1.484, 1.486], "mean_distance_from_Si_to_its_1_nearest_C_Å": [1.848, 1.854, 1.86]}}, "biaxial_strain_on_(0 0 1)": {"strain_%": [-2.0, -1.0, 0.0, 1.0, 2.0], "stress_GPa": [-13.71, -6.58, 0.0, 6.06, 11.62], "volume_change_per_unit_strain": 1.8, "band_gap_eV": [2.986, 3.073, 3.146, 3.145, 3.042], "charge_0": {"change_in_formation_energy_meV": [1697, 842, 0, -823, -1624], "mean_distance_from_C_to_its_1_nearest_C_Å": [1.481, 1.482, 1.484, 1.486, 1.489], "mean_distance_from_Si_to_its_1_nearest_C_Å": [1.851, 1.852, 1.854, 1.856, 1.857]}}, "uniaxial_stress_along_[1 0 0]_unless_another_is_named": {"strain_%": [-1.0, 0.0, 1.0], "stress_GPa": [-5.12, 0.0, 4.87], "volume_change_per_unit_strain": 0.71, "band_gap_eV": [3.04, 3.146, 3.068], "charge_0": {"direction": ["[0 1 0]", null, "[1 0 0]"], "change_in_formation_energy_meV": [183, 0, -405], "mean_distance_from_C_to_its_1_nearest_C_Å": [1.479, 1.484, 1.484], "mean_distance_from_Si_to_its_1_nearest_C_Å": [1.848, 1.854, 1.851]}}}, "run_times": ["HSE06 relaxation and search for lower states of the perfect supercell, in the DFT code (160 atoms): 23 s on one H100.", "HSE06 relaxation and search for lower states, in the DFT code (161 atoms): 20 s on one H100.", "HSE06 relaxations and searches for lower states under strain of the perfect supercell, in the DFT code, 4 runs (160 atoms): 32 to 58 s each on one H200.", "HSE06 relaxations and searches for lower states under strain, in the DFT code (161 atoms): 107 s on one H100.", "DD-r²SCAN relaxation and search for lower states of the perfect supercell, in the DFT code (160 atoms): 25 s on one H200.", "DD-r²SCAN relaxation and search for lower states, in the DFT code (161 atoms): 24 s on one H100.", "r²SCAN relaxation and search for lower states of the perfect supercell, in the DFT code (160 atoms): 68 s on 8 vCPUs (AMD EPYC).", "r²SCAN relaxation and search for lower states, in the DFT code (161 atoms): 77 s on 8 vCPUs (AMD EPYC 9755)."]}